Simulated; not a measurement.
{"series": "The 180° wall on (21-30), an IDB* with a kink every 2½ cells, whose step moves those kinks, in AlN, with Sc in place of Al, neutral, at (0.333, 0.667, 0) of the non-polar parent's cell", "what_changes": "the biaxial strain", "about": "These values are gathered from the members' own records, and the series may have further members that aren't given here. A pair of members is compared in the methods that have both. The methods disagree on it if two put it in opposite orders, each by more than any stated margin, and it's otherwise too close to tell if one is within that margin. Signs are counted likewise. A percentage is null where the mean size is within the margin. Agreement between methods doesn't show that they're right.", "quantities": [{"quantity": "the defect's binding energy to the wall, in eV", "methods_and_checks": ["Plane-wave PAW DFT at 0 K in the DFT code. The structures are r²SCAN+rVV10's, and the other methods are single points on those, scaled to their own lattices. No measured binding energy was found. In cells of 1.5 to 2.25 times the area, those of 54 cases in wurtzites changed on average by 7% of their mean size (one more took another form), three in PbTiO₃ by 27% and nine in HfO₂ by 23%."], "members": [{"member": "−2%", "r²SCAN+rVV10": 0.038, "r²SCAN": 0.038, "PBEsol": 0.03, "LDA": 0.031, "HSE06": 0.034}, {"member": "0%", "r²SCAN+rVV10": 0.075, "r²SCAN": 0.068, "PBEsol": 0.085, "LDA": 0.09, "HSE06": 0.077}, {"member": "+2%", "r²SCAN+rVV10": 0.127, "r²SCAN": 0.12, "PBEsol": 0.13, "LDA": 0.138, "HSE06": 0.127}, {"member": "+4%", "r²SCAN+rVV10": 0.156, "r²SCAN": 0.15, "PBEsol": 0.154, "LDA": 0.162, "HSE06": 0.155}], "agreement": {"margin": 0.02, "all methods": {"on_each_member's_sign": {"agree": 4, "disagree": 0}, "on_each_pair's_order": {"agree": 6, "disagree": 0}}, "r²SCAN against r²SCAN+rVV10": {"on_each_member's_sign": {"agree": 4, "disagree": 0}, "on_each_pair's_order": {"agree": 6, "disagree": 0}, "mean_difference": -0.005, "mean_absolute_difference_as_percent_of_the_mean_size": 5.1, "mean_absolute_difference_in_changes_between_members_as_percent_of_their_mean_size": 5.4}, "PBEsol against r²SCAN+rVV10": {"on_each_member's_sign": {"agree": 4, "disagree": 0}, "on_each_pair's_order": {"agree": 6, "disagree": 0}, "mean_difference": 0.00075, "mean_absolute_difference_as_percent_of_the_mean_size": 5.8, "mean_absolute_difference_in_changes_between_members_as_percent_of_their_mean_size": 14.5}, "LDA against r²SCAN+rVV10": {"on_each_member's_sign": {"agree": 4, "disagree": 0}, "on_each_pair's_order": {"agree": 6, "disagree": 0}, "mean_difference": 0.00625, "mean_absolute_difference_as_percent_of_the_mean_size": 9.8, "mean_absolute_difference_in_changes_between_members_as_percent_of_their_mean_size": 17.5}, "HSE06 against r²SCAN+rVV10": {"on_each_member's_sign": {"agree": 4, "disagree": 0}, "on_each_pair's_order": {"agree": 6, "disagree": 0}, "mean_difference": -0.00075, "mean_absolute_difference_as_percent_of_the_mean_size": 1.8, "mean_absolute_difference_in_changes_between_members_as_percent_of_their_mean_size": 4.7}}}, {"quantity": "the barrier of the step through the defect, as the mean of its two directions, less the clean wall's, in eV", "methods_and_checks": ["Plane-wave PAW DFT at 0 K in the DFT code. The structures are r²SCAN+rVV10's, and the other methods are single points on those, scaled to their own lattices. These barriers are for a periodic cell, and none has been checked against a measurement. In AlN eight defects' effects on one changed by 100% of their mean size, on average, in a cell of twice the area."], "members": [{"member": "−2%", "r²SCAN+rVV10": -0.169, "r²SCAN": -0.16, "PBEsol": -0.156, "LDA": -0.167, "HSE06": -0.16}, {"member": "0%", "r²SCAN+rVV10": -0.176, "r²SCAN": -0.169, "PBEsol": -0.163, "LDA": -0.174, "HSE06": -0.167}, {"member": "+2%", "r²SCAN+rVV10": -0.17, "r²SCAN": -0.165, "PBEsol": -0.158, "LDA": -0.168, "HSE06": -0.163}, {"member": "+4%", "r²SCAN+rVV10": -0.155, "r²SCAN": -0.152, "PBEsol": -0.143, "LDA": -0.151, "HSE06": -0.149}], "agreement": {"margin": 0.02, "all methods": {"on_each_member's_sign": {"agree": 4, "disagree": 0}, "on_each_pair's_order": {"agree": 0, "disagree": 0, "too_close_to_tell": 6}}, "r²SCAN against r²SCAN+rVV10": {"on_each_member's_sign": {"agree": 4, "disagree": 0}, "on_each_pair's_order": {"agree": 0, "disagree": 0, "too_close_to_tell": 6}, "mean_difference": 0.006, "mean_absolute_difference_as_percent_of_the_mean_size": 3.6, "mean_absolute_difference_in_changes_between_members_as_percent_of_their_mean_size": null}, "PBEsol against r²SCAN+rVV10": {"on_each_member's_sign": {"agree": 4, "disagree": 0}, "on_each_pair's_order": {"agree": 0, "disagree": 0, "too_close_to_tell": 6}, "mean_difference": 0.0125, "mean_absolute_difference_as_percent_of_the_mean_size": 7.5, "mean_absolute_difference_in_changes_between_members_as_percent_of_their_mean_size": null}, "LDA against r²SCAN+rVV10": {"on_each_member's_sign": {"agree": 4, "disagree": 0}, "on_each_pair's_order": {"agree": 1, "disagree": 0, "too_close_to_tell": 5}, "mean_difference": 0.0025, "mean_absolute_difference_as_percent_of_the_mean_size": 1.5, "mean_absolute_difference_in_changes_between_members_as_percent_of_their_mean_size": null}, "HSE06 against r²SCAN+rVV10": {"on_each_member's_sign": {"agree": 4, "disagree": 0}, "on_each_pair's_order": {"agree": 0, "disagree": 0, "too_close_to_tell": 6}, "mean_difference": 0.00775, "mean_absolute_difference_as_percent_of_the_mean_size": 4.6, "mean_absolute_difference_in_changes_between_members_as_percent_of_their_mean_size": null}}}, {"quantity": "the highest climb to pass the defect, in the harder direction, less the clean wall's barrier, in eV", "methods_and_checks": ["Plane-wave PAW DFT at 0 K in the DFT code. The structures are r²SCAN+rVV10's, and the other methods are single points on those, scaled to their own lattices. These barriers are for a periodic cell, and none has been checked against a measurement. In AlN eight defects' effects on one changed by 100% of their mean size, on average, in a cell of twice the area."], "members": [{"member": "−2%", "r²SCAN+rVV10": 0.133, "r²SCAN": 0.132, "PBEsol": 0.103, "LDA": 0.11, "HSE06": 0.118}, {"member": "0%", "r²SCAN+rVV10": 0.153, "r²SCAN": 0.145, "PBEsol": 0.143, "LDA": 0.153, "HSE06": 0.147}, {"member": "+2%", "r²SCAN+rVV10": 0.189, "r²SCAN": 0.182, "PBEsol": 0.176, "LDA": 0.187, "HSE06": 0.183}, {"member": "+4%", "r²SCAN+rVV10": 0.202, "r²SCAN": 0.197, "PBEsol": 0.186, "LDA": 0.197, "HSE06": 0.197}], "agreement": {"margin": 0.02, "all methods": {"on_each_member's_sign": {"agree": 4, "disagree": 0}, "on_each_pair's_order": {"agree": 4, "disagree": 0, "too_close_to_tell": 2}}, "r²SCAN against r²SCAN+rVV10": {"on_each_member's_sign": {"agree": 4, "disagree": 0}, "on_each_pair's_order": {"agree": 4, "disagree": 0, "too_close_to_tell": 2}, "mean_difference": -0.00525, "mean_absolute_difference_as_percent_of_the_mean_size": 3.1, "mean_absolute_difference_in_changes_between_members_as_percent_of_their_mean_size": 9.5}, "PBEsol against r²SCAN+rVV10": {"on_each_member's_sign": {"agree": 4, "disagree": 0}, "on_each_pair's_order": {"agree": 4, "disagree": 0, "too_close_to_tell": 2}, "mean_difference": -0.0173, "mean_absolute_difference_as_percent_of_the_mean_size": 10.2, "mean_absolute_difference_in_changes_between_members_as_percent_of_their_mean_size": 25.9}, "LDA against r²SCAN+rVV10": {"on_each_member's_sign": {"agree": 4, "disagree": 0}, "on_each_pair's_order": {"agree": 4, "disagree": 0, "too_close_to_tell": 2}, "mean_difference": -0.0075, "mean_absolute_difference_as_percent_of_the_mean_size": 4.4, "mean_absolute_difference_in_changes_between_members_as_percent_of_their_mean_size": 29.6}, "HSE06 against r²SCAN+rVV10": {"on_each_member's_sign": {"agree": 4, "disagree": 0}, "on_each_pair's_order": {"agree": 4, "disagree": 0, "too_close_to_tell": 2}, "mean_difference": -0.008, "mean_absolute_difference_as_percent_of_the_mean_size": 4.7, "mean_absolute_difference_in_changes_between_members_as_percent_of_their_mean_size": 12.3}}}]}